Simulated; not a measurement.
{"formula": "Fr2AgInCl6", "space_group": "Fm-3m", "property": "Bader charges", "method": {"name": "r²SCAN+rVV10, with Bader's analysis of the density", "program": "our DFT code", "known_error": "In our tests on over 100 crystals, our DFT code's and VASP's mean charges of an element differed by 0.01 e in the median, and by about 0.3 e at most, in perchlorates, where our DFT code's match a calculation with all the electrons."}, "notes": ["A Bader charge is not an oxidation state: in a salt it's usually smaller, and in an alloy it also counts how the atoms share the space.", "Our own script averages the atoms' charges, and gives any maximum of the density on a bond between two like atoms of a non-metal or metalloid to those atoms.", "The values leave out spin–orbit coupling.", "The remaining notes are on the crystal's structure and ground state.", "Nearly all the compounds of Fr from which the hull is built are copies of like elements' compounds, so a missing competing phase is likelier than usual.", "r²SCAN+rVV10 puts Cu's and Ag's filled d levels too high, so such a compound's gap is typically 1 to 2 eV too narrow, and can close."], "values": {"mean_charges_e": {"Fr": 0.89, "Ag": 0.67, "In": 1.72, "Cl": -0.69}, "mean_basin_volumes_Å3": {"Fr": 39.9, "Ag": 18.6, "In": 13.6, "Cl": 29.3}}, "structure": {"cell": {"a": 10.483}, "sites": [["Fr", "8c", 0.25, 0.25, 0.25], ["Ag", "4a", 0, 0, 0], ["In", "4b", 0.5, 0.5, 0.5], ["Cl", "24e", 0.2582, 0, 0]], "relaxed_in": "r²SCAN+rVV10", "starting_structure": "a guess, made by putting other elements into another crystal's structure, with its cell estimated from like compounds, by learned potentials and a fit to DFT's volumes"}, "ground_state": {"method": "r²SCAN+rVV10", "program": "our DFT code", "energy_above_hull_meV_per_atom": 0, "magnetic_order": "none"}, "run_times": {"this_property": ["Our DFT code, r²SCAN+rVV10 single point with Bader charges (10 atoms, 5×5×5 k-mesh): 32 s on 4 vCPUs (Intel Xeon)."]}}